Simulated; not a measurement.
{"material": "F-43m ZnTe(100) on Fdd2 Ba₃P₄(110)", "family": "junctions of semiconductors and insulators", "design": {"substrate": "Ba3P4", "film": "ZnTe", "fit": 1}, "method": "One abrupt interface between two stoichiometric slabs in vacuum, at 0 K, with the film strained to the substrate. Indices are on the axes of each space group's standard setting. Each crystal was relaxed beforehand in r²SCAN+rVV10 in VASP. The learned potential PET-MAD ranked its faces and endings, and with D3 chose the arrangement, and but for magnetic metals and some other magnets set the film's thinning and inner displacements and each slab's far face, which DFT holds as they are. r²SCAN+rVV10 in our DFT code (PAW, 480 eV, dipole correction) relaxed up to 6 Å on each side of the interface, and the same atoms of each slab alone, for up to three pairs of endings. The values are those of the pair with the highest work of separation less the cost of its two cuts, which is the potential's less what the bare slabs gain in DFT. That pair's bare substrate is then looked up in a table, made once beforehand, of the slabs that this library's calculations relaxed for the same cut of that face. The lowest in the same cell and on the same k-mesh is taken, unless one on another mesh, or in a smaller cell that tiles this one, is clearly lower. Any with more paired anions is passed over. The table's slab is run as it stands, in this cell and on this k-mesh, and here it's 0.07 J/m² lower than the search's own. So the work of separation, the substrate's bare levels and the dipole are that slab's. The bare film is the search's own, and may not be its lowest. The field that carries the joined cell's band edges to the interface is still fitted with the search's own slab. Band edges are those of the unstrained bulk crystals in HSE06, plus any spin–orbit shift, lined up by the atoms' potentials in each slab's middle, and followed to the interface along any field there. The spin–orbit shifts of Ba₃P₄ and ZnTe are from r²SCAN in VASP.", "check_against_measurements": {"summary": "The valence offsets were compared with published measurements on 103 pairs, whatever face was measured, and the conduction offsets on 40, many of them derived from measured gaps. They were 0.91 and 0.93 eV off (root mean square). Half of the valence offsets were within 0.38 eV, but 19 missed by over 1 eV, and the worst by 3.9 eV. Sorted afterwards, those with a face that is said to be made neutral by a partly filled plane, or with a warning of a field, did no better than predicting no change, and those with a gap of over 6 eV were about 1.2 eV off. The work and the dipole are unchecked. About a fifth of the library was added after this comparison: most of its magnets, ordered alloys and semimetals, every crystal of over 24 atoms, and those with Pr, Nd or a noble gas.", "properties": {"valence offset": {"bar": "missed, with a mean error in a change of 0.92 eV, against a bar of 0.35 and 1.76 for predicting no change", "least_change_taken_as_resolved": "0.95 eV"}, "conduction offset": {"bar": "missed, with a mean error in a change of 0.70 eV, against a bar of 0.35 and 1.42 for predicting no change", "least_change_taken_as_resolved": "0.95 eV"}}}, "known_limit": "Our DFT code often warns that a k-mesh, which is shifted off Γ, lacks the crystal's symmetry. For 107 bulk crystals with that warning, the HSE06 gaps were within 0.1 eV of VASP's. Its effect on the slabs is untested.", "warnings": ["Nothing tests how far the two crystals would react in time, or whether this interface could be grown. Other faces, endings or oxygen contents can give very different values."], "caution": "Some of these results are doubtful; see the notes after them.", "substrate": {"formula": "Ba3P4", "space_group": "Fdd2", "lattice_lengths_A": [14.824, 18.217, 6.184], "face": "(110)", "cells_in_the_ending": 1, "outer_planes_before_relaxing": "P, Ba₂ at 0.7 Å, P₃ at 1.8 Å, Ba₂ at 2.6 Å", "on_the_relaxed_bare_face": "each element's outermost atom lies at a depth of 0.0 Å for Ba and 0.7 Å for P", "hse06_gap_eV": 1.07, "r2scan_rvv10_gap_without_spin_orbit_coupling_eV": 0.64, "spin_orbit_coupling_included": true, "bare_ionisation_energy_eV": 2.6, "bare_electron_affinity_eV": 1.53}, "film": {"formula": "ZnTe", "space_group": "F-43m", "lattice_lengths_A": [6.085, 6.085, 6.085], "face": "(100)", "cells_in_the_ending": 2, "outer_planes_before_relaxing": "Zn, Te₂ at 1.5 Å", "on_the_relaxed_bare_face": "each element's outermost atom lies at a depth of 0.0 Å for Zn and 0.0 Å for Te", "note": "The lattice lengths are the unstrained crystal's, and the bare levels the strained film's.", "hse06_gap_eV": 2.03, "r2scan_rvv10_gap_without_spin_orbit_coupling_eV": 1.83, "spin_orbit_coupling_included": true, "bare_ionisation_energy_eV": 5.16, "bare_electron_affinity_eV": 3.13}, "fit": "4 cells of ZnTe(100) on 1 of Ba₃P₄(110), in 72.6 Å² and 104 atoms; the film is strained by +1.6% and −3.5% in the plane and +1.2% along its normal", "values": {"valence_offset_eV": -0.1, "conduction_offset_eV": 0.87, "work_of_separation_J_per_m2": 0.7, "shortest_distance_across_A": 2.29, "interface_dipole_eV": 2.46, "alignment": "between types I and II, as the two valence edges are nearly level"}, "standard_errors": {}, "definitions": {"valence_offset_eV": "The film's valence edge less the substrate's.", "conduction_offset_eV": "The film's conduction edge less the substrate's.", "work_of_separation_J_per_m2": "The energy to part the interface into two relaxed slabs, with the film still strained.", "shortest_distance_across_A": "The shortest distance between an atom of the substrate and one of the film.", "interface_dipole_eV": "How far joining raises the film's levels against the substrate's, from where a common vacuum level puts them."}, "search": ["the learned potential PET-MAD, with D3's dispersion, relaxed 32 placings of 2 pairs of endings, and has a work of separation of 0.83 J/m² for this one, against its own bare slabs", "Ba₃P₄ ends, before relaxing and in one cell of its face, in P, Ba₂ at 0.7 Å, P₃ at 1.8 Å, Ba₂ at 2.6 Å", "ZnTe(100) is made neutral by a partly filled outer plane, and ends, before relaxing and in 2 cells of its face, in Zn, Te₂ at 1.5 Å"], "other_endings": null, "bonding": "shortest distance across 2.29 Å (Zn–P, the film's atom first); contacts within 1.17 times their covalent radii and 0.7 Å of both atoms' shortest: Zn–P 2.8 per nm² at 2.29–2.37 Å, Te–Ba 5.5 per nm² at 3.27–3.86 Å", "structure": {"cell_A": [[6.184, 0.0, 0.0], [0.0, 11.743, 0.0], [0.0, 0.0, 53.76]], "symbols": "P Ba Ba P P P Ba Ba P P P Ba Ba P P Ba Ba P P P Ba Ba P P P Ba Ba P P Ba Ba P P P Ba Ba P P P Ba Ba P P Ba Ba P P P Ba Ba P P P Ba Ba P Zn Te Te Zn Zn Te Te Zn Zn Te Te Zn Zn Te Te Zn Zn Te Te Zn Zn Te Te Zn Zn Te Te Zn Zn Te Te Zn Zn Te Te Zn Zn Te Te Zn Zn Te Te Zn Zn Te Te Zn", "substrate_atoms": 56, "positions_from_the_learned_potential_A": [[0.3, 8.52, 6.9], [0.13, 11.53, 7.61], [1.53, 5.77, 7.62], [1.63, 8.86, 8.59], [4.81, 4.76, 8.58], [6.12, 2.97, 8.52], [3.1, 2.47, 9.77], [4.67, 8.11, 9.42], [6.15, 1.51, 10.32], [4.7, 11.54, 10.26], [1.53, 7.47, 10.44], [1.6, 10.56, 11.4], [0.04, 4.65, 11.49], [0.13, 7.81, 12.15], [3.22, 3.84, 12.61], [3.15, 7.02, 13.25], [4.69, 1.05, 13.37], [4.6, 4.17, 14.32], [1.68, 0.13, 14.37], [3.05, 10.13, 14.4], [0.0, 9.36, 15.25], [1.55, 3.48, 15.25], [3.05, 8.58, 16.11], [1.68, 6.84, 16.14], [4.6, 2.8, 16.18], [4.69, 5.92, 17.14], [3.15, 11.69, 17.26], [3.22, 3.13, 17.9], [0.13, 10.9, 18.36], [0.05, 2.34, 19.0], [1.6, 8.11, 19.12], [1.51, 11.23, 20.07], [4.77, 7.19, 20.12], [6.15, 5.45, 20.14], [3.1, 4.68, 21.0], [4.64, 10.55, 21.0], [6.15, 3.91, 21.86], [4.77, 2.16, 21.89], [1.51, 9.87, 21.93], [1.6, 1.24, 22.88], [0.05, 7.02, 23.01], [0.13, 10.2, 23.64], [3.23, 6.22, 23.99], [3.14, 9.43, 24.72], [4.57, 3.37, 24.94], [4.61, 6.67, 25.68], [1.42, 2.37, 26.08], [2.97, 0.77, 26.19], [6.13, 11.45, 26.59], [1.59, 5.96, 26.64], [2.97, 10.94, 27.88], [1.78, 9.1, 27.59], [4.79, 5.35, 27.48], [4.9, 8.31, 28.74], [6.1, 2.98, 29.22], [3.28, 4.81, 28.92], [4.84, 3.75, 46.86], [3.1, 5.44, 46.81], [0.41, 7.94, 46.81], [1.76, 3.75, 45.21], [4.85, 6.69, 45.21], [0.2, 5.21, 43.66], [3.31, 8.17, 43.66], [4.85, 3.75, 42.12], [1.76, 6.69, 42.12], [3.3, 5.22, 40.58], [0.21, 8.16, 40.58], [1.76, 3.75, 39.04], [4.85, 6.69, 39.04], [0.21, 5.22, 37.5], [3.3, 8.16, 37.5], [4.85, 3.75, 35.96], [1.76, 6.69, 35.96], [3.3, 5.18, 34.42], [0.25, 8.22, 34.48], [1.76, 3.7, 32.86], [4.85, 6.76, 33.04], [0.26, 5.37, 31.44], [3.36, 8.37, 31.61], [2.44, 6.33, 30.4], [4.84, 9.62, 46.86], [3.1, 11.31, 46.81], [0.41, 2.07, 46.81], [1.76, 9.62, 45.21], [4.85, 0.82, 45.21], [0.2, 11.08, 43.66], [3.31, 2.3, 43.66], [4.85, 9.62, 42.12], [1.76, 0.82, 42.12], [3.3, 11.09, 40.58], [0.21, 2.29, 40.58], [1.76, 9.62, 39.04], [4.85, 0.82, 39.04], [0.21, 11.09, 37.5], [3.3, 2.29, 37.5], [4.85, 9.62, 35.96], [1.76, 0.82, 35.96], [3.3, 11.12, 34.4], [0.19, 2.24, 34.37], [1.58, 9.8, 32.89], [4.88, 0.74, 32.79], [0.1, 11.0, 31.0], [3.31, 2.18, 31.22], [2.32, 0.15, 29.94]], "relaxed_positions_A": [[0.3, 8.52, 6.9], [0.13, 11.53, 7.61], [1.53, 5.77, 7.62], [1.63, 8.86, 8.59], [4.81, 4.76, 8.58], [6.12, 2.97, 8.52], [3.1, 2.47, 9.77], [4.67, 8.11, 9.42], [6.15, 1.51, 10.32], [4.7, 11.54, 10.26], [1.53, 7.47, 10.44], [1.6, 10.56, 11.4], [0.04, 4.65, 11.49], [0.13, 7.81, 12.15], [3.22, 3.84, 12.61], [3.15, 7.02, 13.25], [4.69, 1.05, 13.37], [4.6, 4.17, 14.32], [1.68, 0.13, 14.37], [3.05, 10.13, 14.4], [0.0, 9.36, 15.25], [1.55, 3.48, 15.25], [3.05, 8.58, 16.11], [1.68, 6.84, 16.14], [4.6, 2.8, 16.18], [4.69, 5.92, 17.14], [3.15, 11.69, 17.26], [3.22, 3.13, 17.9], [0.13, 10.9, 18.36], [0.05, 2.34, 19.0], [1.6, 8.11, 19.12], [1.51, 11.23, 20.07], [4.77, 7.19, 20.12], [6.15, 5.45, 20.14], [3.1, 4.68, 21.0], [4.64, 10.55, 21.0], [6.15, 3.91, 21.86], [4.77, 2.16, 21.89], [1.51, 9.87, 21.93], [1.6, 1.24, 22.88], [0.05, 7.02, 23.01], [0.13, 10.2, 23.64], [3.24, 6.23, 23.98], [3.14, 9.41, 24.76], [4.57, 3.37, 24.94], [4.61, 6.66, 25.69], [1.41, 2.34, 26.06], [2.99, 0.78, 26.26], [6.13, 11.42, 26.6], [1.6, 5.92, 26.62], [2.97, 10.91, 27.91], [1.77, 9.06, 27.64], [4.79, 5.3, 27.48], [4.87, 8.22, 28.74], [6.07, 2.98, 29.19], [3.25, 4.83, 28.93], [4.84, 3.78, 46.87], [3.1, 5.47, 46.82], [0.41, 7.97, 46.83], [1.76, 3.78, 45.23], [4.85, 6.72, 45.22], [0.2, 5.23, 43.67], [3.31, 8.2, 43.67], [4.85, 3.78, 42.13], [1.76, 6.72, 42.13], [3.3, 5.25, 40.59], [0.21, 8.18, 40.59], [1.76, 3.78, 39.05], [4.85, 6.72, 39.05], [0.21, 5.25, 37.51], [3.3, 8.18, 37.51], [4.85, 3.78, 35.97], [1.76, 6.72, 35.97], [3.29, 5.2, 34.43], [0.23, 8.24, 34.49], [1.76, 3.72, 32.84], [4.84, 6.78, 33.04], [0.24, 5.39, 31.43], [3.36, 8.42, 31.63], [2.44, 6.37, 30.43], [4.84, 9.65, 46.87], [3.1, 11.34, 46.82], [0.41, 2.1, 46.83], [1.76, 9.65, 45.23], [4.85, 0.84, 45.22], [0.2, 11.1, 43.67], [3.31, 2.33, 43.67], [4.85, 9.65, 42.13], [1.76, 0.84, 42.13], [3.3, 11.12, 40.59], [0.21, 2.31, 40.59], [1.76, 9.65, 39.05], [4.85, 0.84, 39.05], [0.21, 11.12, 37.51], [3.3, 2.31, 37.51], [4.85, 9.65, 35.97], [1.76, 0.84, 35.97], [3.29, 11.13, 34.43], [0.19, 2.27, 34.39], [1.57, 9.82, 32.9], [4.88, 0.75, 32.81], [0.07, 11.01, 31.01], [3.31, 2.18, 31.24], [2.33, 0.12, 29.98]], "largest_force_eV_per_A": 0.021}, "notes_on_the_results": {"warnings": ["ZnTe's bare levels, and so the dipole, are those of its partly filled plane, and may be far from a real surface's. So may the line-up, where the crystals hardly bond.", "The joined cell has rearranged, moving an atom of Ba in Ba₃P₄ by 3.0 Å, and another search could end elsewhere.", "Alone, the slab of Ba₃P₄ has rearranged, moving an atom of P by 3.2 Å. Its bare levels are that slab's, and the work is measured against it.", "Alone, the slab of ZnTe has rearranged, moving an atom of Zn by 1.4 Å. Its bare levels are that slab's, and the work is measured against it.", "The method joins the film to the table's slab again only where under 0.5 J/m² of work is left, so this joined cell is the search's own, and may not be the lowest. A lower one would have a higher work, and could have another line-up and dipole.", "The comparison with measurements had each search's own bare slabs and joined cell, so it doesn't test a work that is found this way."], "why_null": "Values of other_endings that aren't known to be sound are left out."}, "run_times": ["structure search with the learned potential PET-MAD and D3 (104 atoms): 341 s on 16 vCPUs (AMD EPYC).", "r²SCAN+rVV10 potentials and edges of a bulk crystal in our DFT code, 2 runs (2 to 14 atoms): 4 to 18 s each on 16 vCPUs (AMD EPYC, Intel Xeon).", "HSE06 band edges of a bulk crystal in our DFT code, 2 runs (2 to 14 atoms): 19 to 26 s each on 16 vCPUs (AMD EPYC, Intel Xeon).", "r²SCAN+rVV10 relaxation of a slab in our DFT code, 5 runs (48 to 104 atoms): 86 to 777 s each on 16 vCPUs (Intel Xeon).", "r²SCAN+rVV10 single point of a slab in our DFT code, 5 runs (48 to 104 atoms): 24 to 185 s each on 16 vCPUs (AMD EPYC, Intel Xeon).", "r²SCAN+rVV10 single point of the table's slab in our DFT code (56 atoms): 56 s on 16 vCPUs (Intel Xeon).", "HSE06 band edges of Ba₃P₄, at listed points and over the zone, in our DFT code (14 atoms): 31 s on 16 vCPUs (AMD EPYC).", "HSE06 band edges of ZnTe, at listed points and over the zone, in our DFT code (2 atoms): 11 s on 16 vCPUs (Intel Xeon)."]}